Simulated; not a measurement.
{"series": "Reactions of VOCl3 in the gas: addition at V–O", "what_changes": "the other molecule", "about": "These values are gathered from the members' own records, and the series may have further members that aren't given here. A pair of members is compared in the methods that have both. The methods disagree on it if two put it in opposite orders, each by more than any stated margin, and it's otherwise too close to tell if one is within that margin. Signs are counted likewise. A percentage is null where the mean size is within the margin. Agreement between methods doesn't show that they're right.", "quantities": [{"quantity": "the reaction's enthalpy at 298 K, in kJ/mol", "methods_and_checks": ["Single points in def2-TZVPD in PySCF, on ωB97X-D3(BJ) structures (or in a few cases ωB97X-V's) that the learned potential OrbMol-v2 proposed, with harmonic thermal terms. Each is one reaction of free molecules in the gas, which was listed by rule, and the pair may react faster in another way. Against measurements on small molecules, ωB97M-V missed three of our five marks. Its reaction enthalpies are off by 7 kJ/mol on average (8%) in 27 cases with no transition metal, which passed, and by 20 (24%) in 14 with one, which missed. Its 16 rates of abstraction are off threefold on average, which passed. Its 12 other rates are off twentyfold, and their changes between like cases by 106%, which missed. The worst are its only two of transition metals: Ti(NMe2)4 with NH3 is ten million times too slow, for no known reason, and Fe(CO)4 with H2, which changes spin, 20,000 times too fast. Its 20 activation energies are off by 7 kJ/mol (42%), which missed. In that order CCSD(T), which lacks that Ti case, is off by 6%, 16%, elevenfold, eightfold and 21%. Four more cases have no calculated rate. Nearly all the rates are of silanes and germanes, and none is of Mo, W, Ru, Rh or Ir, nor of an exchange between centres, a silylation, an addition to an oxo or a transfer of O."], "members": [{"member": "VOCl3 + BCl3 → V(BCl2O)Cl4", "note": "Its own record has doubts.", "ωB97M-V": 53.9, "PW6B95-D3(BJ)": 28.3, "PBE0-D3(BJ)": 32.1, "r²SCAN-D4": 15.7}, {"member": "VOCl3 + BH3 → VH(BH2O)Cl3", "note": "Its own record has doubts.", "ωB97M-V": -33.1, "PW6B95-D3(BJ)": -35.8, "PBE0-D3(BJ)": -35.3, "r²SCAN-D4": -23.3}, {"member": "VOCl3 + CH3OH → V(CH3O)(OH)Cl3", "note": "Its own record has doubts.", "ωB97M-V": 45.8, "PW6B95-D3(BJ)": 34.1, "PBE0-D3(BJ)": 32.1, "r²SCAN-D4": 13.7}, {"member": "VOCl3 + H2 → VH(OH)Cl3", "note": "Its own record has doubts.", "ωB97M-V": 96.5, "PW6B95-D3(BJ)": 103.4, "PBE0-D3(BJ)": 96.6, "r²SCAN-D4": 117.5}, {"member": "VOCl3 + H2O → V(OH)2Cl3", "note": "Its own record has doubts.", "ωB97M-V": 81.7, "PW6B95-D3(BJ)": 70.6, "PBE0-D3(BJ)": 69.2, "r²SCAN-D4": 49.3}, {"member": "VOCl3 + HCl → V(OH)Cl4", "note": "Its own record has doubts.", "ωB97M-V": 101.1, "PW6B95-D3(BJ)": 80.5, "PBE0-D3(BJ)": 80.0, "r²SCAN-D4": 66.2}, {"member": "VOCl3 + HI → V(OH)Cl3I", "note": "Its own record has doubts.", "ωB97M-V": 84.6, "PW6B95-D3(BJ)": 59.1, "PBE0-D3(BJ)": 59.2, "r²SCAN-D4": 53.6}, {"member": "VOCl3 + N2H4 → V(NH2NH)(OH)Cl3", "note": "Its own record has doubts.", "ωB97M-V": 35.8, "PW6B95-D3(BJ)": 26.7, "PBE0-D3(BJ)": 26.8, "r²SCAN-D4": 20.7}, {"member": "VOCl3 + NH3 → V(NH2)(OH)Cl3", "note": "Its own record has doubts.", "ωB97M-V": 97.5, "PW6B95-D3(BJ)": 88.4, "PBE0-D3(BJ)": 86.2, "r²SCAN-D4": 78.4}, {"member": "VOCl3 + Si2H6 → V(SiH3O)(SiH3)Cl3", "note": "Its own record has doubts.", "ωB97M-V": -47.0, "PW6B95-D3(BJ)": -37.2, "PBE0-D3(BJ)": -22.8, "r²SCAN-D4": -1.5}, {"member": "VOCl3 + SiH2Cl2 → V(SiH2ClO)Cl4", "note": "Its own record has doubts.", "ωB97M-V": 77.2, "PW6B95-D3(BJ)": 54.5, "PBE0-D3(BJ)": 58.9, "r²SCAN-D4": 46.4}, {"member": "VOCl3 + SiH4 → V(SiH3)(OH)Cl3", "note": "Its own record has doubts.", "ωB97M-V": 67.8, "PW6B95-D3(BJ)": 72.6, "PBE0-D3(BJ)": 73.0, "r²SCAN-D4": 103.8}, {"member": "VOCl3 + SiH4 → VH(SiH3O)Cl3", "note": "Its own record has doubts.", "ωB97M-V": 2.1, "PW6B95-D3(BJ)": 6.0, "PBE0-D3(BJ)": 7.7, "r²SCAN-D4": 19.8}], "agreement": {"margin": 4.0, "all methods": {"on_each_member's_sign": {"agree": 11, "disagree": 0, "too_close_to_tell": 2}, "on_each_pair's_order": {"agree": 60, "disagree": 13, "too_close_to_tell": 5}}, "PW6B95-D3(BJ) against ωB97M-V": {"on_each_member's_sign": {"agree": 12, "disagree": 0, "too_close_to_tell": 1}, "on_each_pair's_order": {"agree": 68, "disagree": 4, "too_close_to_tell": 6}, "mean_difference": -8.67, "mean_absolute_difference_as_percent_of_the_mean_size": 19.8, "mean_absolute_difference_in_changes_between_members_as_percent_of_their_mean_size": 26.7}, "PBE0-D3(BJ) against ωB97M-V": {"on_each_member's_sign": {"agree": 12, "disagree": 0, "too_close_to_tell": 1}, "on_each_pair's_order": {"agree": 68, "disagree": 4, "too_close_to_tell": 6}, "mean_difference": -7.71, "mean_absolute_difference_as_percent_of_the_mean_size": 20.7, "mean_absolute_difference_in_changes_between_members_as_percent_of_their_mean_size": 28.8}, "r²SCAN-D4 against ωB97M-V": {"on_each_member's_sign": {"agree": 11, "disagree": 0, "too_close_to_tell": 2}, "on_each_pair's_order": {"agree": 61, "disagree": 11, "too_close_to_tell": 6}, "mean_difference": -7.97, "mean_absolute_difference_as_percent_of_the_mean_size": 44.1, "mean_absolute_difference_in_changes_between_members_as_percent_of_their_mean_size": 61.0}}}, {"quantity": "the enthalpy of the fastest path's highest saddle over the free reactants at 298 K, in kJ/mol", "methods_and_checks": ["Single points in def2-TZVPD in PySCF, on ωB97X-D3(BJ) structures (or in a few cases ωB97X-V's) that the learned potential OrbMol-v2 proposed, with harmonic thermal terms. Each is one reaction of free molecules in the gas, which was listed by rule, and the pair may react faster in another way. Against measurements on small molecules, ωB97M-V missed three of our five marks. Its reaction enthalpies are off by 7 kJ/mol on average (8%) in 27 cases with no transition metal, which passed, and by 20 (24%) in 14 with one, which missed. Its 16 rates of abstraction are off threefold on average, which passed. Its 12 other rates are off twentyfold, and their changes between like cases by 106%, which missed. The worst are its only two of transition metals: Ti(NMe2)4 with NH3 is ten million times too slow, for no known reason, and Fe(CO)4 with H2, which changes spin, 20,000 times too fast. Its 20 activation energies are off by 7 kJ/mol (42%), which missed. In that order CCSD(T), which lacks that Ti case, is off by 6%, 16%, elevenfold, eightfold and 21%. Four more cases have no calculated rate. Nearly all the rates are of silanes and germanes, and none is of Mo, W, Ru, Rh or Ir, nor of an exchange between centres, a silylation, an addition to an oxo or a transfer of O."], "members": [{"member": "VOCl3 + BCl3 → V(BCl2O)Cl4", "note": "Its own record has doubts.", "ωB97M-V": 67.1, "PW6B95-D3(BJ)": 45.9, "PBE0-D3(BJ)": 45.0, "r²SCAN-D4": 33.5}, {"member": "VOCl3 + BH3 → VH(BH2O)Cl3", "note": "Its own record has doubts.", "ωB97M-V": -5.6, "PW6B95-D3(BJ)": -11.3, "PBE0-D3(BJ)": -12.4, "r²SCAN-D4": -8.6}, {"member": "VOCl3 + CH3OH → V(CH3O)(OH)Cl3", "note": "Its own record has doubts.", "ωB97M-V": 126.7, "PW6B95-D3(BJ)": 112.6, "PBE0-D3(BJ)": 106.7, "r²SCAN-D4": 84.8}, {"member": "VOCl3 + H2 → VH(OH)Cl3", "note": "Its own record has doubts.", "ωB97M-V": 196.1, "PW6B95-D3(BJ)": 193.2, "PBE0-D3(BJ)": 181.1, "r²SCAN-D4": 184.5}, {"member": "VOCl3 + H2O → V(OH)2Cl3", "note": "Its own record has doubts.", "ωB97M-V": 141.0, "PW6B95-D3(BJ)": 129.7, "PBE0-D3(BJ)": 123.8, "r²SCAN-D4": 103.1}, {"member": "VOCl3 + HCl → V(OH)Cl4", "note": "Its own record has doubts.", "ωB97M-V": 121.2, "PW6B95-D3(BJ)": 103.8, "PBE0-D3(BJ)": 97.1, "r²SCAN-D4": 82.3}, {"member": "VOCl3 + HI → V(OH)Cl3I", "note": "Its own record has doubts.", "ωB97M-V": 115.0, "PW6B95-D3(BJ)": 90.5, "PBE0-D3(BJ)": 82.4, "r²SCAN-D4": 71.2}, {"member": "VOCl3 + N2H4 → V(NH2NH)(OH)Cl3", "note": "Its own record has doubts.", "ωB97M-V": 95.4, "PW6B95-D3(BJ)": 80.6, "PBE0-D3(BJ)": 74.8, "r²SCAN-D4": 60.2}, {"member": "VOCl3 + NH3 → V(NH2)(OH)Cl3", "note": "Its own record has doubts.", "ωB97M-V": 172.9, "PW6B95-D3(BJ)": 163.7, "PBE0-D3(BJ)": 156.3, "r²SCAN-D4": 147.5}, {"member": "VOCl3 + Si2H6 → V(SiH3O)(SiH3)Cl3", "note": "Its own record has doubts.", "ωB97M-V": 110.7, "PW6B95-D3(BJ)": 97.8, "PBE0-D3(BJ)": 106.7, "r²SCAN-D4": 117.1}, {"member": "VOCl3 + SiH2Cl2 → V(SiH2ClO)Cl4", "note": "Its own record has doubts.", "ωB97M-V": 123.7, "PW6B95-D3(BJ)": 103.7, "PBE0-D3(BJ)": 107.2, "r²SCAN-D4": 98.1}, {"member": "VOCl3 + SiH4 → V(SiH3)(OH)Cl3", "note": "Its own record has doubts.", "ωB97M-V": 166.4, "PW6B95-D3(BJ)": 159.3, "PBE0-D3(BJ)": 151.5, "r²SCAN-D4": 162.0}, {"member": "VOCl3 + SiH4 → VH(SiH3O)Cl3", "note": "Its own record has doubts.", "ωB97M-V": 105.9, "PW6B95-D3(BJ)": 96.6, "PBE0-D3(BJ)": 95.4, "r²SCAN-D4": 98.9}], "agreement": {"margin": 4.0, "all methods": {"on_each_member's_sign": {"agree": 13, "disagree": 0}, "on_each_pair's_order": {"agree": 64, "disagree": 10, "too_close_to_tell": 4}}, "PW6B95-D3(BJ) against ωB97M-V": {"on_each_member's_sign": {"agree": 13, "disagree": 0}, "on_each_pair's_order": {"agree": 73, "disagree": 2, "too_close_to_tell": 3}, "mean_difference": -13.1, "mean_absolute_difference_as_percent_of_the_mean_size": 11.0, "mean_absolute_difference_in_changes_between_members_as_percent_of_their_mean_size": 13.7}, "PBE0-D3(BJ) against ωB97M-V": {"on_each_member's_sign": {"agree": 13, "disagree": 0}, "on_each_pair's_order": {"agree": 70, "disagree": 3, "too_close_to_tell": 5}, "mean_difference": -17.0, "mean_absolute_difference_as_percent_of_the_mean_size": 14.3, "mean_absolute_difference_in_changes_between_members_as_percent_of_their_mean_size": 15.3}, "r²SCAN-D4 against ωB97M-V": {"on_each_member's_sign": {"agree": 13, "disagree": 0}, "on_each_pair's_order": {"agree": 65, "disagree": 9, "too_close_to_tell": 4}, "mean_difference": -23.2, "mean_absolute_difference_as_percent_of_the_mean_size": 20.3, "mean_absolute_difference_in_changes_between_members_as_percent_of_their_mean_size": 36.0}}}]}